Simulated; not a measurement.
{"formula": "Sr2CuAtO6", "space_group": "I4/m", "property": "Bader charges", "method": {"name": "r²SCAN+U (U = 3 eV on Cu), with Bader's analysis of the density", "program": "our DFT code", "known_error": "In our tests on over 100 crystals, our DFT code's and VASP's mean charges of an element differed by 0.01 e in the median, and by about 0.3 e at most, in perchlorates, where our DFT code's match a calculation with all the electrons."}, "notes": ["A Bader charge is not an oxidation state: in a salt it's usually smaller, and in an alloy it also counts how the atoms share the space.", "Our own script averages the atoms' charges, and gives any maximum of the density on a bond between two like atoms of a non-metal or metalloid to those atoms.", "Electrons between the atoms, as in an electride, count as an atom's unless the density has a maximum there.", "The values leave out spin–orbit coupling.", "The remaining notes are on the crystal's structure and ground state.", "Nearly all the compounds of At from which the hull is built are copies of like elements' compounds, so a missing competing phase is likelier than usual.", "Spin–orbit coupling, left out unless a result names it, is strong in At. In our r²SCAN tests it raised four astatides' formation energies by 0.2 eV per At atom, lowered KAtF₄'s by as much, and narrowed the astatides' gaps by up to 0.9 eV.", "r²SCAN+U can choose the wrong magnetic order, or give one to a crystal that really has none."], "caution": "The crystal's structure or ground state is in some doubt; see the notes after the results.", "structure": {"cell": {"a": 5.599, "c": 8.6}, "sites": [["Sr", "4d", 0, 0.5, 0.25], ["Cu", "2a", 0, 0, 0], ["At", "2b", 0, 0, 0.5], ["O", "4e", 0, 0, 0.2599], ["O", "8h", 0.1903, 0.2977, 0]], "relaxed_in": "r²SCAN+U (U = 3 eV on Cu)", "starting_structure": "a guess, made by putting other elements into another crystal's structure, with its cell estimated from like compounds, by learned potentials and a fit to DFT's volumes"}, "values": {"mean_charges_e": {"Sr": 1.65, "Cu": 1.27, "At": 2.93, "O": -1.25}, "mean_basin_volumes_Å3": {"Sr": 16.6, "Cu": 8.6, "At": 12.4, "O": 13.4}}, "ground_state": {"method": "r²SCAN+U", "program": "our DFT code", "energy_above_hull_meV_per_atom": 7, "magnetic_order": "antiferromagnetic"}, "notes_on_the_results": {"notes": ["The remaining notes are on the crystal's structure and ground state.", "The crystal comes out as a metal with its U, which suits insulators: a U favours moments, and an order of charges or orbitals that would open a gap can be missed."]}, "run_times": {"this_property": ["Our DFT code, r²SCAN+U single point with Bader charges (20 atoms, 392 k-points, spin-polarised): 3.0 min on 16 vCPUs (Intel Xeon)."]}}